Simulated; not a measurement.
{"formula": "Ta2MoTe6", "space_group": "Cm", "property": "plasma frequency and Fermi velocity", "method": {"name": "r²SCAN+rVV10", "program": "The DFT code and BoltzTraP2 26.3.1", "known_error": "In our tests on 28 metals, its plasma frequencies missed the measured ones by 13% in the median and were mostly too high, most of all in the magnets Fe and FeSn, at 1.7 and 2.6 times the measured."}, "notes": ["BoltzTraP2 interpolated the bands from 10832 irreducible k-points. The sums over the Fermi surface are at 300 K, without spin–orbit coupling, averaged over magnetic domains. The plasma frequency is Drude's, unscreened. All electrons are taken to have one mean free path λ, which isn't calculated. Correlations that make electrons heavier are left out.", "These are the figures of the magnetic order that is given, and can change much with that order."], "caution": "The crystal's structure or ground state is in some doubt; see the notes after the results.", "values": {"plasma_frequency_eV": 1.47, "rms_fermi_velocity_1e5_m_per_s": 1.97, "resistivity_times_mean_free_path_1e-16_ohm_m2": 47.7, "lowest_plasma_frequency_eV": 0.72, "highest_plasma_frequency_eV": 2.08, "resistivity_times_mean_free_path_along_best_axis_1e-16_ohm_m2": 23.6, "resistivity_times_mean_free_path_along_worst_axis_1e-16_ohm_m2": 237}, "structure": {"cell": {"a": 6.321, "b": 10.95, "c": 7.252, "beta": 106.9}, "sites": [["Ta", "4b", 0, 0.1668, 0], ["Mo", "2a", 0.5025, 0, -0.0001], ["Te", "2a", 0.0862, 0, 0.7408], ["Te", "2a", 0.2582, 0, 0.2579], ["Te", "4b", 0.0784, 0.3354, 0.7398], ["Te", "4b", 0.2518, 0.3354, 0.2595]], "relaxed_in": "r²SCAN+rVV10", "starting_structure": "a guess, made by putting other elements into another crystal's structure, and relaxing or resizing it with learned potentials"}, "ground_state": {"method": "r²SCAN+rVV10", "program": "dft", "energy_above_hull_meV_per_atom": 25, "magnetic_order": "antiferromagnetic"}, "notes_on_the_results": {"notes": ["The plasma frequency is 2.08 eV along b, 1.29 along a and 0.72 normal to the ab plane, with a root mean square of 1.47. On their own k-mesh, these sums have 0.57 states per eV and atom at the Fermi level.", "The resistivity times λ is 23.6 × 10⁻¹⁶ Ω m² along b, 61.0 along a and 237 normal to the ab plane, with a harmonic mean of 47.7.", "The remaining notes are on the crystal's structure and ground state.", "Learned potentials relaxed some other structures of this formula and put them higher, and DFT didn't calculate them, so one may still be lower.", "Only some starts reach its moments, and DFT often gives such a metal moments that the real one lacks, so this one's may not be real.", "In its magnetic order, a distortion shifts atoms by up to 0.01 Å, which is averaged out in the structure that is given."]}, "run_times": {"this_property": ["r²SCAN+rVV10 single point with band energies, 44 runs (18 atoms, 180 k-points, spin-polarised): from 2.2 min (bands at 92 k-points) to 14 min (bands at 518 k-points) on 16 vCPUs, summing to 4.4 h.", "BoltzTraP2, band interpolation and Boltzmann transport, 4 runs (18 atoms, 12 bands): from 3 s (92 irreducible k-points) to 22 s (1,849 irreducible k-points) on 4 vCPUs, summing to 33 s.", "BoltzTraP2, band interpolation and Boltzmann transport, 2 runs (18 atoms, 12 bands): 81 s (5,176 irreducible k-points) and 5.4 min (10,832 irreducible k-points) on 32 vCPUs (AMD EPYC).", "Together these used 75 vCPU-hours."]}}